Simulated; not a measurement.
{"formula": "SbAt3Cl8", "space_group": "P-1", "property": "orbital make-up of the electronic states", "method": {"name": "r²SCAN+rVV10, with Löwdin's projections of the states", "program": "our DFT code", "known_error": "In our tests on 61 crystals, our DFT code and VASP agreed within 0.05 eV on a centre and 1 point on a share nine times in ten, but another choice of orbitals often changes a share by 10 to 60% of itself, and typically moves a centre by 0.1 eV, or by 0.3 for an early metal's d and 0.7 for a metal's p."}, "notes": ["Our DFT code projects the states on free atoms' orbitals, made orthogonal by Löwdin's method, and our own script averages over energy, so counts and shares are approximate.", "A shell's centre is the mean energy of the middle 80% of its filled states, over all its element's atoms, and its marks are the means around their 10% and 90% points. Its count includes its share of the bonds, so a formally empty shell has one too.", "Energies are from the valence-band top, and states are counted down to −17 eV. A shell may have gaps between its marks, so its centre is a mean and needn't be a level. Weight in a distant band can pull a mark far out, and the centre too.", "The shares of the highest filled and the lowest empty state are means over any states that are degenerate with them. Those within 0.3 eV can differ, since a flatter band nearby can outweigh that state.", "The rest of the states lies in shells that aren't named, such as most elements' outer s, or in no orbital, as between the atoms.", "These states are calculated without spin–orbit coupling, which would split At 6p and Sb 5p, and could mix or swap the make-up of the band edges.", "The remaining notes are on the crystal's structure and ground state.", "Nearly all the compounds of At from which the hull is built are copies of like elements' compounds, so a missing competing phase is likelier than usual.", "Spin–orbit coupling, left out unless a result names it, is strong in At. In our r²SCAN tests it raised four astatides' formation energies by 0.2 eV per At atom, lowered KAtF₄'s by as much, and narrowed the astatides' gaps by up to 0.9 eV.", "The ground state's two gaps alone don't show whether spin–orbit coupling has inverted the bands.", "With spin–orbit coupling a gap in r²SCAN+rVV10 is usually too narrow, unless the bands are inverted, so it needn't be nearer the real one than the gap without."], "caution": "The crystal's structure or ground state is in some doubt; see the notes after the results.", "values": {"filled_shells": {"Sb 5s": {"electrons_per_atom": 1.3, "centre_eV": -11.43, "lower_mark_eV": -16.8, "upper_mark_eV": -9.2}, "Sb 5p": {"electrons_per_atom": 2.2, "centre_eV": null, "lower_mark_eV": null, "upper_mark_eV": -5.0}, "At 6p": {"electrons_per_atom": 4.5, "centre_eV": -2.1, "lower_mark_eV": -5.3, "upper_mark_eV": -0.3}, "Cl 3p": {"electrons_per_atom": 5.4, "centre_eV": -2.84, "lower_mark_eV": -5.3, "upper_mark_eV": -1.5}}, "shares_within_0.3_eV_of_the_valence_band_top_percent": {"At 6p": 85, "Cl 3p": 14, "Sb 5s": 1, "the rest": 1}, "shares_within_0.3_eV_of_the_conduction_band_bottom_percent": {"Cl 3p": 60, "Sb 5s": 32, "At 6p": 4, "the rest": 4}, "shares_of_the_highest_filled_state_percent": {"At 6p": 83, "Cl 3p": 16, "the rest": 1}, "shares_of_the_lowest_empty_state_percent": {"Cl 3p": 60, "Sb 5s": 32, "At 6p": 4, "the rest": 4}}, "structure": {"cell": {"a": 7.101, "b": 7.053, "c": 7.784, "alpha": 86.91, "beta": 97.64, "gamma": 96.15}, "sites": [["Sb", "1a", 0, 0, 0], ["At", "1g", 0, 0.5, 0.5], ["At", "2i", 0.3477, 0.7332, 0.6878], ["Cl", "2i", 0.1156, 0.0373, 0.2957], ["Cl", "2i", 0.1773, 0.7162, 1.0008], ["Cl", "2i", 0.2703, 0.2013, 0.924], ["Cl", "2i", 0.4891, 0.2498, 0.574]], "relaxed_in": "r²SCAN+rVV10", "starting_structure": "a guess, made by putting other elements into another crystal's structure, with its cell estimated from like compounds, by learned potentials and a fit to DFT's volumes"}, "ground_state": {"method": "r²SCAN+rVV10", "program": "our DFT code", "energy_above_hull_meV_per_atom": 5, "magnetic_order": "none"}, "notes_on_the_results": {"notes": ["Part of Sb 5p lies far down, among the s bands, which pull its lower mark down to −15.6 eV, and can pull its centre too, which comes out at −8.42 eV, so neither is given as a value.", "The remaining notes are on the crystal's structure and ground state.", "At its size, the gap in r²SCAN+rVV10 is typically 20 to 40% too narrow, by our tests, and can be under half the real one."]}, "run_times": {"this_property": ["Our DFT code, r²SCAN+rVV10 single point with density of states (12 atoms, 4×4×4 k-mesh, 8×8×8 k-mesh for the density of states): 1.7 min on 16 vCPUs (Intel Xeon)."]}}